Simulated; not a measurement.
{"formula": "CsVPS5", "space_group": "P-1", "property": "orbital make-up of the electronic states", "method": {"name": "r²SCAN+rVV10, with Löwdin's projections of the states", "program": "our DFT code", "known_error": "In our tests on 61 crystals, our DFT code and VASP agreed within 0.05 eV on a centre and 1 point on a share nine times in ten, but another choice of orbitals often changes a share by 10 to 60% of itself, and typically moves a centre by 0.1 eV, or by 0.3 for an early metal's d and 0.7 for a metal's p."}, "notes": ["Our DFT code projects the states on free atoms' orbitals, made orthogonal by Löwdin's method, and our own script averages over energy, so counts and shares are approximate.", "A shell's centre is the mean energy of the middle 80% of its filled states, over all its element's atoms, and its marks are the means around their 10% and 90% points. Its count includes its share of the bonds, so a formally empty shell has one too.", "Energies are from the valence-band top, and states are counted down to −17 eV. A shell may have gaps between its marks, so its centre is a mean and needn't be a level. Weight in a distant band can pull a mark far out, and the centre too.", "The shares of the highest filled and the lowest empty state are means over any states that are degenerate with them. Those within 0.3 eV can differ, since a flatter band nearby can outweigh that state.", "The rest of the states lies in shells that aren't named, such as most elements' outer s, or in no orbital, as between the atoms. Most metals' empty p shells aren't projected on, so their neighbours' counts and shares take in part of that weight.", "The empty d shell of Cs isn't projected on, so the other atoms' shares take in part of that weight.", "These states are calculated without spin–orbit coupling, which would split Cs 5p.", "The remaining notes are on the crystal's structure and ground state.", "r²SCAN+rVV10 can choose the wrong magnetic order, or give one to a crystal that really has none."], "caution": "The crystal's structure or ground state is in some doubt; see the notes after the results.", "values": {"filled_shells": {"Cs 5p": {"electrons_per_atom": 6.0, "centre_eV": -8.04, "lower_mark_eV": -8.4, "upper_mark_eV": -7.5}, "V 3d": {"electrons_per_atom": 3.7, "centre_eV": -2.64, "lower_mark_eV": -6.3, "upper_mark_eV": -0.5}, "P 3p": {"electrons_per_atom": 2.8, "centre_eV": null, "lower_mark_eV": null, "upper_mark_eV": -4.5}, "S 3p": {"electrons_per_atom": 4.6, "centre_eV": -2.99, "lower_mark_eV": -6.1, "upper_mark_eV": -1.2}}, "shares_within_0.3_eV_of_the_valence_band_top_percent": {"V 3d": 60, "S 3p": 37, "P 3p": 1, "the rest": 2}, "shares_within_0.3_eV_of_the_conduction_band_bottom_percent": {"V 3d": 75, "S 3p": 21, "P 3p": 1, "the rest": 3}, "shares_of_the_highest_filled_state_percent": {"V 3d": 52, "S 3p": 46, "P 3p": 1, "the rest": 1}, "shares_of_the_lowest_empty_state_percent": {"V 3d": 80, "S 3p": 16, "P 3p": 1, "the rest": 3}, "other_spins_edge_below_the_valence_band_top_eV": 0.88, "other_spins_edge_above_the_conduction_band_bottom_eV": 0.76, "top_and_bottom_have_opposite_spins": false}, "structure": {"cell": {"a": 6.985, "b": 6.84, "c": 9.088, "alpha": 100.77, "beta": 104.6, "gamma": 92.54}, "sites": [["Cs", "2i", 0.1853, 0.2369, 0.5019], ["V", "2i", 0.2114, 0.9996, 0.0007], ["P", "2i", 0.4019, 0.7901, 0.7314], ["S", "2i", 0.0333, 0.8445, 0.1256], ["S", "2i", 0.193, 0.6824, 0.828], ["S", "2i", 0.3195, 0.7373, 0.5014], ["S", "2i", 0.3346, 0.3159, 0.1715], ["S", "2i", 0.452, 0.089, 0.8408]], "relaxed_in": "r²SCAN+rVV10", "starting_structure": "a guess, made by putting other elements into another crystal's structure, and relaxing or resizing it with learned potentials"}, "ground_state": {"method": "r²SCAN+rVV10", "program": "our DFT code", "energy_above_hull_meV_per_atom": 7, "magnetic_order": "ferromagnetic", "kind_of_order_is_decided_in_this_method": false}, "notes_on_the_results": {"notes": ["Part of P 3p lies far down, among the s bands, which pull its lower mark down to −13.6 eV, and can pull its centre too, which comes out at −8.35 eV, so neither is given as a value.", "The highest energy at which Cs 5p holds most of the states is −7.63 eV, and the next band begins 1.70 eV above that.", "The remaining notes are on the crystal's structure and ground state.", "The crystal's relaxation moved far from the starting structure.", "The magnetic order is undecided, since the lowest states are too close to rank with confidence.", "Calculated moments can open a gap as narrow as this crystal's in one that is really a metal, as r²SCAN's do in TaSe₂, though a real gap may also be wider."]}, "run_times": {"this_property": ["Our DFT code, r²SCAN+rVV10 single point with density of states (16 atoms, 100 k-points, 567-point k-mesh for the density of states, spin-polarised): 4.0 min on 16 vCPUs (AMD EPYC)."]}}